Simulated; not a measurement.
{"formula": "FrY5Te8", "space_group": "C2/m", "property": "orbital make-up of the electronic states", "method": {"name": "r²SCAN+rVV10, with Löwdin's projections of the states", "program": "our DFT code", "known_error": "In our tests on 61 crystals, our DFT code and VASP agreed within 0.05 eV on a centre and 1 point on a share nine times in ten, but another choice of orbitals often changes a share by 10 to 60% of itself, and typically moves a centre by 0.1 eV, or by 0.3 for an early metal's d and 0.7 for a metal's p."}, "notes": ["Our DFT code projects the states on free atoms' orbitals, made orthogonal by Löwdin's method, and our own script averages over energy, so counts and shares are approximate.", "A shell's centre is the mean energy of the middle 80% of its filled states, over all its element's atoms, and its marks are the means around their 10% and 90% points. Its count includes its share of the bonds, so a formally empty shell has one too.", "Energies are from the valence-band top, and states are counted down to −17 eV. A shell may have gaps between its marks, so its centre is a mean and needn't be a level. Weight in a distant band can pull a mark far out, and the centre too.", "The shares of the highest filled and the lowest empty state are means over any states that are degenerate with them. Those within 0.3 eV can differ, since a flatter band nearby can outweigh that state.", "The rest of the states lies in shells that aren't named, such as most elements' outer s, or in no orbital, as between the atoms. Most metals' empty p shells aren't projected on, so their neighbours' counts and shares take in part of that weight.", "The d shell of Y is wide enough to take in part of the neighbours' states, so its weight in the filled states can be too high.", "These states are calculated without spin–orbit coupling, which would split Te 5p.", "The remaining notes are on the crystal's structure and ground state.", "Nearly all the compounds of Fr from which the hull is built are copies of like elements' compounds, so a missing competing phase is likelier than usual.", "The gap in r²SCAN+rVV10 is typically 20 to 30% too narrow, by our tests.", "With spin–orbit coupling a gap in r²SCAN+rVV10 is usually too narrow, so it needn't be nearer the real one than the gap without."], "structure": {"cell": {"a": 22.452, "b": 4.38, "c": 10.753, "beta": 103.56}, "sites": [["Fr", "2a", 0, 0, 0], ["Y", "2d", 0, 0.5, 0.5], ["Y", "4i", 0.1561, 0, 0.4692], ["Y", "4i", 0.2037, 0, 0.8459], ["Te", "4i", 0.0752, 0, 0.6637], ["Te", "4i", 0.2661, 0, 0.3444], ["Te", "4i", 0.3354, 0, -0.0022], ["Te", "4i", 0.4158, 0, 0.6886]], "relaxed_in": "r²SCAN+rVV10", "starting_structure": "a guess, made by putting other elements into another crystal's structure, with its cell estimated from like compounds, by learned potentials and a fit to DFT's volumes"}, "values": {"filled_shells": {"Y 4d": {"electrons_per_atom": 1.8, "centre_eV": null, "lower_mark_eV": null, "upper_mark_eV": -1.0}, "Te 5s": {"electrons_per_atom": 1.7, "centre_eV": -10.3, "lower_mark_eV": -10.8, "upper_mark_eV": -9.3}, "Te 5p": {"electrons_per_atom": 4.7, "centre_eV": -1.85, "lower_mark_eV": -3.2, "upper_mark_eV": -0.8}}, "shares_within_0.3_eV_of_the_valence_band_top_percent": {"Te 5p": 91, "Y 4d": 7, "the rest": 2}, "shares_within_0.3_eV_of_the_conduction_band_bottom_percent": {"Y 4d": 83, "Te 5p": 9, "Te 5s": 1, "the rest": 8}, "shares_of_the_highest_filled_state_percent": {"Te 5p": 98, "Y 4d": 1, "the rest": 1}, "shares_of_the_lowest_empty_state_percent": {"Y 4d": 79, "Te 5p": 8, "Te 5s": 1, "the rest": 12}}, "ground_state": {"method": "r²SCAN+rVV10", "program": "our DFT code", "energy_above_hull_meV_per_atom": 3, "magnetic_order": "none"}, "notes_on_the_results": {"notes": ["Part of Y 4d lies far down, among the s bands, which pull its lower mark down to −8.7 eV, and can pull its centre too, which comes out at −2.49 eV, so neither is given as a value."]}, "run_times": {"this_property": ["Our DFT code, r²SCAN+rVV10 single point with density of states (14 atoms, 108 k-points, 1,014-point k-mesh for the density of states): 3.9 min on 16 vCPUs (Intel Xeon)."]}}